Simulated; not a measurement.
{"formula": "Li2PuAt6", "space_group": "P-31m", "property": "orbital make-up of the electronic states", "method": {"name": "r²SCAN+rVV10, with Löwdin's projections of the states", "program": "our DFT code", "known_error": "In our tests on 61 crystals, our DFT code and VASP agreed within 0.05 eV on a centre and 1 point on a share nine times in ten, but another choice of orbitals often changes a share by 10 to 60% of itself, and typically moves a centre by 0.1 eV, or by 0.3 for an early metal's d and 0.7 for a metal's p."}, "notes": ["Our DFT code projects the states on free atoms' orbitals, made orthogonal by Löwdin's method, and our own script averages over energy, so counts and shares are approximate.", "A shell's centre is the mean energy of the middle 80% of its filled states, over all its element's atoms, and its marks are the means around their 10% and 90% points. Its count includes its share of the bonds, so a formally empty shell has one too.", "Energies are from the valence-band top, and states are counted down to −12 eV, or −17 for Pu 6d and At 6p. A shell may have gaps between its marks, so its centre is a mean and needn't be a level. Weight in a distant band can pull a mark far out, and the centre too.", "In reality the 5f states of Pu are much changed by spin–orbit coupling and by correlation, which are left out, so their figures are only a rough guide.", "The shares of the highest filled and the lowest empty state are means over any states that are degenerate with them. Those within 0.3 eV can differ, since a flatter band nearby can outweigh that state.", "The rest of the states lies in shells that aren't named, such as most elements' outer s, or in no orbital, as between the atoms. Most metals' empty p shells aren't projected on, so their neighbours' counts and shares take in part of that weight.", "The d shell of Pu is wide enough to take in part of the neighbours' states, so its weight in the filled states can be too high.", "These states are calculated without spin–orbit coupling, which would split At 6p, and could mix or swap the make-up of the band edges.", "The remaining notes are on the crystal's structure and ground state.", "Nearly all the compounds of At from which the hull is built are copies of like elements' compounds, so a missing competing phase is likelier than usual.", "Spin–orbit coupling, left out unless a result names it, is strong in At. In our r²SCAN tests it raised four astatides' formation energies by 0.2 eV per At atom, lowered KAtF₄'s by as much, and narrowed the astatides' gaps by up to 0.9 eV.", "A partly filled 5f shell has several states in r²SCAN, and a calculation can end in one that is up to 0.1 eV per atom above the lowest, with another gap and another ranking of the magnetic orders.", "The ground state's band edges weren't searched for again with spin–orbit coupling, so its gap with that may be too wide. The ground state's two gaps alone don't show whether spin–orbit coupling has inverted the bands.", "With spin–orbit coupling a gap in r²SCAN+rVV10 is usually too narrow, unless the bands are inverted, so it needn't be nearer the real one than the gap without.", "r²SCAN+rVV10 can choose the wrong magnetic order, or give one to a crystal that really has none."], "caution": "The crystal's structure or ground state is in some doubt; see the notes after the results.", "structure": {"cell": {"a": 7.525, "c": 7.065}, "sites": [["Li", "2c", "1/3", "2/3", 0], ["Pu", "1a", 0, 0, 0], ["At", "6k", 0.3359, 0, 0.2541]], "relaxed_in": "r²SCAN+rVV10", "starting_structure": "a guess, made by putting other elements into a structure that a learned potential had relaxed, and scaling its cell"}, "values": {"filled_shells": {"Pu 6d": {"electrons_per_atom": 2.3, "centre_eV": -3.2, "lower_mark_eV": -13.8, "upper_mark_eV": -0.9}, "Pu 5f": {"electrons_per_atom": 5.1, "centre_eV": -1.27, "lower_mark_eV": -1.8, "upper_mark_eV": -0.3}, "At 6p": {"electrons_per_atom": 5.2, "centre_eV": -1.38, "lower_mark_eV": -2.7, "upper_mark_eV": -0.3}}, "shares_within_0.3_eV_of_the_valence_band_top_percent": {"At 6p": 84, "Pu 5f": 14, "Pu 6d": 1, "the rest": 1}, "shares_within_0.3_eV_of_the_conduction_band_bottom_percent": {"Pu 5f": 72, "At 6p": 27, "the rest": 1}, "shares_of_the_highest_filled_state_percent": {"At 6p": 99, "Pu 5f": 1}, "shares_of_the_lowest_empty_state_percent": {"Pu 5f": 85, "At 6p": 13, "the rest": 1}}, "ground_state": {"method": "r²SCAN+rVV10", "program": "our DFT code", "energy_above_hull_meV_per_atom": 18, "magnetic_order": "antiferromagnetic"}, "notes_on_the_results": {"notes": ["The remaining notes are on the crystal's structure and ground state.", "The ground state's moments on plutonium are the spins alone, without the orbital moments that spin–orbit coupling brings. The real moments on plutonium, and their order, may be quite different, or they may vanish.", "In its magnetic order, a distortion strains the crystal by up to 0.8% and shifts atoms by up to 0.02 Å, which is averaged out in the structure that is given.", "In r²SCAN+rVV10, a gap as narrow as this crystal's is often half the real one, or less."]}, "run_times": {"this_property": ["Our DFT code, r²SCAN+rVV10 single point with density of states (18 atoms, 48 k-points, 320-point k-mesh for the density of states, spin-polarised): 3.3 min on 16 vCPUs (Intel Xeon)."]}}